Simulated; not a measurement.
{"property": "local vibrational modes of a defect", "host": "monoclinic HfO₂", "formula": "HfO2", "defect": "Ti on a site of Hf paired with an interstitial N", "symbol": "Ti_Hf–N_i", "charge": "+1", "space_group_of_the_host": "P2_1/c", "series": ["Local modes of an interstitial N paired with another defect, in monoclinic HfO₂", "Local modes of Ti_Hf–N_i in monoclinic HfO₂, by charge", "Local modes of Ti_Hf–N_i(+1) across hosts"], "method": "Every value is calculated by DFT, and not measured, in the plane-wave PAW program VASP 6.6.1, and is in the meta-GGA r²SCAN unless it's under another method's name. The cell has 96 sites, on the lattice of r²SCAN in our DFT code, with one mean-value k-point, a cutoff of 500 eV and the PAW files Hf_sv_GW, N_GW_new, O_GW_new and Ti_sv_GW. Its charge has a uniform background, and its forces no correction for that. Each run began with a rough one in PBEsol, from neutral atoms, whose mismatch in charge can set off a BRMIX warning there. The form and spin that it starts from were the lowest at this charge in HSE06, in a search of many sites, shapes and spins in our DFT code, on an earlier build, in which this charge is stable for some Fermi levels. That leaves out states whose carrier spreads into the host's bands. Such a search misses a lower form in about 4% of cases. r²SCAN relaxed that start, and moved the light atom (N#1) by ±0.02 Å along three axes. The other force constants began as the perfect supercell's in r²SCAN, with guessed springs for new bonds. Those that a local mode needs were then calculated, by further moves along it, until at least 95% of it lay along calculated moves. That analysis is by our own code. To compare methods, the screened hybrid HSE06 and the GGAs PBEsol and RPBE were each set to relax the defect in that cell, and to move it there along the highest of those modes, up to three (only the highest of a degenerate set), allowing for a small change in their shape. All keep that one lattice. Each method's own would change its values. There is no dispersion term, spin–orbit coupling, temperature or zero-point expansion of the lattice.", "lab_check": "For modes of heavier atoms, r²SCAN passed a check against 45 measured lines in semiconductors, with none in an oxide. It found no mode for one. Its harmonic values of the rest were 2.0% off on average and 9% at worst, and its changes between defects in one host were 8% off, with the right sign in 269 of the 270 that were over 3%. HSE06 was about 2% off, and PBEsol and RPBE 3 to 4% too low. Over both H and heavier atoms, 45 isotope shifts were 4.6% off. Most of the measured lines were read in abstracts, reviews and tables, and no mode in a gap of the host's bands was among them.", "known_error": "In 95 defects in oxides, nitrides and other crystals with wide gaps, a cell of about twice this size changed local modes by 0.5% on average and 2.6% at most, but for one that relaxed otherwise. A 2×2×2 k-mesh changed those of about 120 defects by 0.2% on average and 3% at most. Harder PAW files at 950 eV changed 115 defects' modes by 0.5% on average and 7% at most. Moving every atom changed three defects' by at most 0.2%. A mode near a band's edge can count as local in one cell and not in another, and one can be missed if it's weakly localised, above all in a gap, or if it lies mostly on a displaced neighbour. Under 1,000 cm⁻¹ HSE06's values, which come from its forces, are now and then rough. ", "definitions": "A local mode here lies outside the perfect crystal's phonon bands (over 1% above their top, or in a gap and 2.5% clear of them), and has at least 30% of its kinetic energy on the light atoms and their neighbours. The defect's other atoms may have modes of their own, which are given apart, and only where they were calculated and lie over 2% above the bands. The point group is that of the atoms within about 3 Å of the defect, to 0.05 Å. Modes that it makes degenerate are given as one, at their mean, since the cell's shape and its k-points can split them, and can lower the point group too. Wavenumbers are harmonic unless they're called anharmonic, and are for each element's commonest isotope. Whether a mode shows in infrared absorption or Raman scattering isn't calculated. A light atom's force constants and own wavenumbers are with every other atom held, along its three principal axes, and aren't lines of a spectrum. Its quartiles are those of the wavenumbers among which its kinetic energy along that axis is shared once all atoms move. Inside the host's bands these are rough, since they rest mostly on the perfect crystal's force constants, and are no sharp lines. A small v is a vacancy.", "structure_in_r²SCAN": {"shape": "One Ti lies on a 7-fold site of Hf, with 1 N at 2.00 Å and 7 O at 2.04 to 2.16 Å. One N lies between the sites, with 2 O at 1.43 to 1.47 Å, 1 Ti at 2.00 Å and 2 Hf at 2.64 to 2.94 Å. Those two atoms are 2.00 Å apart.", "point_group": "C1", "atoms_Å": {"N#1": "0.000 0.000 0.000", "O#2": "0.189 1.351 -0.440", "O#3": "-0.215 -0.865 -1.173", "Ti#4": "1.680 -0.077 -1.083", "Hf#5": "-1.741 -0.405 1.944", "Hf#6": "1.106 2.205 1.600"}, "largest_force_left_eV/Å": 0.009}, "electrons_in_r²SCAN": {"net_spin_μB": 0, "least_gap_within_one_spin_at_the_k_point_eV": 2.81, "energies_of_other_net_spins_above_it_unrelaxed_eV": {"2 μB": 2.67}}, "top_of_the_host's_phonon_bands_in_r²SCAN": "820 cm⁻¹, from the force constants of a perfect cell of 144 sites. Those lack the long-range field of the longest longitudinal optical waves, which may lie higher, or in a gap. Without that field a gap among the optical bands can also close, and a mode in it then isn't listed.", "local_modes": [{"r²SCAN_wavenumber_cm⁻¹": 911, "degeneracy": 1, "lies": "11% above the host's phonon bands", "shares_of_its_kinetic_energy": {"N#1": 0.53, "O#2": 0.29, "O#3": 0.14}, "moves_for_a_longest_of_1": {"N#1": "0.00 -0.50 0.87", "O#2": "-0.14 0.58 -0.36", "O#3": "-0.13 -0.04 -0.46", "Ti#4": "0.05 -0.02 -0.01"}, "changes_of_bonds_with_those_moves": {"N#1–O#2": 1.37, "N#1–O#3": 0.81, "N#1–Ti#4": 0.5, "N#1–Hf#5": -0.72}, "isotopes_in_r²SCAN": [{"change": "¹⁵N in place of ¹⁴N at N#1", "wavenumber_cm⁻¹": 895, "shift_cm⁻¹": -15.9}, {"change": "¹⁸O in place of ¹⁶O at O#2", "wavenumber_cm⁻¹": 897, "shift_cm⁻¹": -14.1}], "by_method_cm⁻¹": {"r²SCAN": 911, "HSE06": 975, "PBEsol": 904, "RPBE": 883}, "methods'_range_as_%_of_their_mean": 10.0}], "light_atoms_in_r²SCAN": [{"atom": "N#1", "neighbours_Å": {"O#2": 1.433, "O#3": 1.473, "Ti#4": 2.001, "Hf#5": 2.641, "Hf#6": 2.94}, "principal_axes": [{"axis": "-0.09 -0.41 0.91", "force_constant_eV/Å²": 27.1, "own_wavenumber_cm⁻¹": 725, "quartiles_cm⁻¹": [370, 910, 910]}, {"axis": "-0.23 0.90 0.38", "force_constant_eV/Å²": 17.9, "own_wavenumber_cm⁻¹": 589, "quartiles_cm⁻¹": [450, 600, 700]}, {"axis": "0.97 0.17 0.17", "force_constant_eV/Å²": 13.6, "own_wavenumber_cm⁻¹": 513, "quartiles_cm⁻¹": [350, 530, 620]}]}], "bonds_by_method_Å": {"mean from N#1 to O#2 and O#3": {"r²SCAN": 1.453, "HSE06": 1.424, "PBEsol": 1.447, "RPBE": 1.463}}, "host_crystal": {"primitive_cell_Å": ["5.1136 0.0000 -0.0068", "0.0000 5.1816 0.0000", "-0.8647 0.0000 5.2237"], "supercell_matrices": {"96 sites": [[0, 0, -2], [2, 0, 1], [-1, -2, 0]]}}, "run_times": ["r²SCAN relaxation, force constants and local modes, in VASP, in the small cell (97 atoms): 3,178 s on 16 vCPUs (Intel Xeon).", "HSE06 relaxation and displacements, in VASP, in the small cell (97 atoms): 5,608 s on 32 vCPUs (AMD EPYC).", "PBEsol relaxation and displacements, in VASP, in the small cell (97 atoms): 578 s on 16 vCPUs (Intel Xeon).", "RPBE relaxation and displacements, in VASP, in the small cell (97 atoms): 991 s on 16 vCPUs (AMD EPYC).", "r²SCAN single point at another spin, in VASP, in the small cell (97 atoms): 356 s on 32 vCPUs (Intel Xeon)."]}